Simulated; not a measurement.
{"reaction": "SiBr4 + Al(N(CH3)2)3 → SiBr3N(CH3)2 + Al(N(CH3)2)2Br", "what": "Exchange of ligands in the gas: Br on Si changes places with N(CH3)2 on the Al of Al(N(CH3)2)3.", "about": "One reaction of two uncharged molecules in the gas. The first is a precursor for atomic layer or chemical vapour deposition, a fragment of one or the product of its earlier exchanges, and the other a co-reactant, etchant, by-product or radical that it may meet. Such reactions run where doses overlap, and are only analogues of those on a surface. The reaction was listed by rule, so the same pair may react faster in another way, and its molecules may never have been made. Each is taken as a monomer, though some, such as BH3 and many of Al's, dimerise. Formulas show which atoms are joined, and no multiple bonds.", "method": {"program": "PySCF 2.15.1, in Gaussian basis sets with density fitting. Elements beyond Kr have scalar-relativistic core potentials, and lighter ones no relativity.", "search": "The learned potential OrbMol-v2 searched each molecule's shapes, conformers and spins. It sought the path from random guesses with the bonds half made, and by drawing the free molecules together, and followed each saddle down on both sides. Isomers of one complex are taken to interconvert freely.", "structures": "The lowest few forms of each molecule and the lowest path's saddles were relaxed in ωB97X-D3(BJ), in def2-TZVP with def2-SVP on C and H. So were that path's intermediates, and the reactants' complex and the deepest one where the potential binds them by over 34 kJ/mol, in one whole spin. That functional also gave the harmonic vibrations (by finite differences), the dipoles, the Mayer bond orders and the Hirshfeld charges, whose free atoms are spherical, spin-restricted Hartree–Fock ones.", "energies": "Single points on those structures in def2-TZVPD, with no counterpoise correction. ωB97M-V is the main method, and each molecule has the spin that is lowest in it. Open shells are unrestricted, and so is a singlet saddle, pair's complex or molecule with a partly filled d shell, where ωB97X-D3(BJ) finds that lower. Those states were tested for stability only in that functional, from which the others start. The d⁰ molecules of Cr, Ru and Os were tested too, unless a doubt says otherwise, but are taken as open shells only where all four functionals prefer that by 8 kJ/mol or more, since exact exchange favours it. Other singlet molecules are restricted and untested. r²SCAN has no exact exchange, and usually puts barriers too low. Spin–orbit coupling is left out, but for the levels of free O, OH and halogen atoms, which are from separate first-order PBE0 runs in our DFT code.", "thermal_terms": "Ideal gases at 1 bar, of rigid rotors with unscaled harmonic vibrations, each in one conformer. The entropy of modes under about 100 cm⁻¹ is damped by Grimme's formula. All the methods share these terms.", "rates": "Transition-state theory from the free reactants over each saddle, with Eckart's tunnelling. That is in series with their meeting, as hard spheres 5 Å across, and with the products' parting, by detailed balance with such a meeting (or for a single product, with its falling apart at kT/h). They're forward rates, in the limit of high pressure, with any complex in a steady state. An error of 10 kJ/mol changes one eightfold at 300 °C. The shared entropies' error can be tenfold too, and isn't in the spread."}, "known_errors": ["Against measurements on small molecules, ωB97M-V missed three of our five marks. Its reaction enthalpies are off by 7 kJ/mol on average (8%) in 27 cases with no transition metal, which passed, and by 20 (24%) in 14 with one, which missed. Its 16 rates of abstraction are off threefold on average, which passed. Its 12 other rates are off twentyfold, and their changes between like cases by 106%, which missed. The worst are its only two of transition metals: Ti(NMe2)4 with NH3 is ten million times too slow, for no known reason, and Fe(CO)4 with H2, which changes spin, 20,000 times too fast. Its 20 activation energies are off by 7 kJ/mol (42%), which missed. In that order CCSD(T), which lacks that Ti case, is off by 6%, 16%, elevenfold, eightfold and 21%. Four more cases have no calculated rate. Nearly all the rates are of silanes and germanes, and none is of Mo, W, Ru, Rh or Ir, nor of an exchange between centres, a silylation, an addition to an oxo or a transfer of O.", "In 47 random cases with a rate, most of them small, a separate search from other random starts gave one over ten times higher in 1 (2%), by 300,000 times, and over ten times lower in 2.", "DFT refines only the potential's lowest saddle for a stage, unless that fails. "], "molecules": {"SiBr4": {"spin": "singlet", "reacting_bonds": ["Si–Br 2.18 Å, order 1.26"], "charges_e": ["Si +0.25"], "dipole_D": 0.01, "symmetry_number": 12}, "Al(N(CH3)2)3": {"spin": "singlet", "reacting_bonds": ["Al–N 1.78 Å, order 1.11"], "charges_e": ["Al +0.58"], "dipole_D": 0.0, "symmetry_number": 6}, "SiBr3N(CH3)2": {"spin": "singlet", "reacting_bonds": ["Si–N 1.69 Å, order 1.29"], "charges_e": ["Si +0.32"], "dipole_D": 2.57, "symmetry_number": 1}, "Al(N(CH3)2)2Br": {"spin": "singlet", "reacting_bonds": ["Al–Br 2.26 Å, order 1.12"], "charges_e": ["Al +0.54"], "dipole_D": 2.36, "symmetry_number": 2}}, "reaction_enthalpy_at_298_K_kJ_mol": {"ωB97M-V": -79.4, "PW6B95-D3(BJ)": -75.8, "PBE0-D3(BJ)": -78.5, "r²SCAN-D4": -75.8, "range": "3.6 kJ/mol, 5% of their mean size", "signs": "agree"}, "of_which_zero_point_kJ_mol": 3.0, "reaction_entropy_at_298_K_J_mol_K": 35.1, "ωB97M-V_reaction_free_energy_at_1_bar_kJ_mol": {"100 °C": -92.3, "200 °C": -95.5, "300 °C": -98.7, "400 °C": -101.9}, "paths": [{"whole_spin": "singlet", "tries": 208, "path": "The lowest found. A lower one may exist.", "stages": [{"saddle_between": "the reactants' complex and the products' complex, by descents on the potential, whose saddle is like this one", "imaginary_mode_cm-1": "98i", "enthalpy_over_the_free_reactants_at_298_K_kJ_mol": {"ωB97M-V": 7.0, "PW6B95-D3(BJ)": 2.5, "PBE0-D3(BJ)": 6.6, "r²SCAN-D4": 15.2, "range": "12.7 kJ/mol, of values near zero", "signs": "agree"}, "of_which_zero_point_kJ_mol": 3.5, "entropy_at_298_K_J_mol_K": -187.4, "parting": ["Si–Br 2.23 Å, order 1.06", "Al–N 1.84 Å, order 0.89"], "forming": ["Si–N 2.89 Å, order 0.15", "Al–Br 2.70 Å, order 0.32"], "charge_on_the_first_reactants_atoms_e": 0.19, "structure_Å": "Br 0.00 0.00 0.00; Si -2.20 -0.11 -0.38; Br -3.01 1.66 -1.34; Br -2.21 -1.64 -1.99; Br -3.44 -1.02 1.16; Al -0.28 2.44 1.12; C -3.03 2.63 1.92; H -3.94 2.02 2.06; H -2.95 3.31 2.79; H -3.18 3.24 1.02; N -1.86 1.77 1.79; C -1.66 1.02 3.03; H -1.26 1.64 3.85; H -0.96 0.18 2.87; H -2.61 0.59 3.38; C 0.93 3.57 -1.10; H 1.43 4.55 -1.14; H 1.67 2.83 -0.74; H 0.67 3.29 -2.15; N -0.24 3.58 -0.25; C -1.21 4.56 -0.69; H -2.09 4.59 -0.03; H -1.58 4.35 -1.72; H -0.78 5.58 -0.71; C 1.79 1.28 2.83; H 1.90 1.53 3.91; H 1.16 0.39 2.77; H 2.80 1.00 2.47; N 1.24 2.38 2.07; C 2.13 3.53 2.09; H 2.30 3.89 3.12; H 3.12 3.30 1.65; H 1.69 4.36 1.51"}]}], "rates": {"°C": [100, 200, 300, 400], "log10_rate_constant_cm3_per_molecule_and_s": {"ωB97M-V": [-17.3, -17.0, -16.7, -16.6], "PW6B95-D3(BJ)": [-16.6, -16.5, -16.3, -16.2], "PBE0-D3(BJ)": [-17.2, -16.9, -16.7, -16.5], "r²SCAN-D4": [-18.4, -17.9, -17.5, -17.2], "range": [1.8, 1.4, 1.2, 1.0]}, "ωB97M-V_log10_chance_per_collision": [-7.6, -7.3, -7.2, -7.0], "ωB97M-V_limited_at_300_°C_by": "a saddle", "ωB97M-V_tunnelling_factor_at_the_highest_saddle": [1.0, 1.0, 1.0, 1.0]}, "run_times": ["search over shapes, conformers and spins, with the learned potential OrbMol-v2, 3 runs (5 to 20 atoms): 17 to 68 s each on 4 vCPUs (AMD EPYC).", "ωB97X-D3(BJ) relaxations and vibrations, and single points in four functionals, in PySCF, 3 runs (5 to 20 atoms): 312 to 1,232 s each on 8 vCPUs (AMD EPYC).", "search over shapes, conformers and spins, with the learned potential OrbMol-v2 (28 atoms): 123 s on 16 vCPUs (AMD EPYC).", "ωB97X-D3(BJ) relaxations and vibrations, and single points in four functionals, in PySCF (28 atoms): 1,302 s on 16 vCPUs (AMD EPYC).", "search for a reaction's path, with the learned potential OrbMol-v2, 2 runs (33 atoms): 2,102 to 2,165 s each on 16 vCPUs (AMD EPYC).", "ωB97X-D3(BJ) saddle search and vibrations, and single points in four functionals, in PySCF (33 atoms): 8,364 s on 32 vCPUs (AMD EPYC).", "ωB97X-D3(BJ) relaxation of a complex, in PySCF (33 atoms): 2,379 s on 32 vCPUs (AMD EPYC)."]}